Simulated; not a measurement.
{"formula": "Hf4IrBi2", "space_group": "I4/mcm", "property": "plasma frequency and Fermi velocity", "method": {"name": "r²SCAN", "program": "The DFT code and BoltzTraP2 26.3.1", "known_error": "In our tests on 28 metals, its plasma frequencies missed the measured ones by 13% in the median and were mostly too high, most of all in the magnets Fe and FeSn, at 1.7 and 2.6 times the measured."}, "notes": ["BoltzTraP2 interpolated the bands from 457 irreducible k-points. The sums over the Fermi surface are at 300 K, without spin–orbit coupling. The plasma frequency is Drude's, unscreened. All electrons are taken to have one mean free path λ, which isn't calculated. Correlations that make electrons heavier are left out."], "values": {"plasma_frequency_eV": 2.08, "rms_fermi_velocity_1e5_m_per_s": 3.32, "resistivity_times_mean_free_path_1e-16_ohm_m2": 39.7, "lowest_plasma_frequency_eV": 1.46, "highest_plasma_frequency_eV": 2.96, "resistivity_times_mean_free_path_along_best_axis_1e-16_ohm_m2": 18.0, "resistivity_times_mean_free_path_along_worst_axis_1e-16_ohm_m2": 99.5}, "structure": {"cell": {"a": 11.094, "c": 5.312}, "sites": [["Hf", "16k", 0.084, 0.2016, 0], ["Ir", "4a", 0, 0, 0.25], ["Bi", "8h", 0.1405, 0.6405, 0]], "relaxed_in": "r²SCAN", "starting_structure": "a guess, made by putting other elements into a structure that a learned potential had relaxed, and scaling its cell"}, "ground_state": {"method": "r²SCAN", "program": "dft", "energy_above_hull_meV_per_atom": 0, "magnetic_order": "none"}, "notes_on_the_results": {"notes": ["The plasma frequency is 1.46 eV in the ab plane and 2.96 along c, with a root mean square of 2.08. On their own k-mesh, these sums have 0.35 states per eV and atom at the Fermi level.", "The resistivity times λ is 99.5 × 10⁻¹⁶ Ω m² in the ab plane and 18.0 along c, with a harmonic mean of 39.7."]}, "run_times": {"this_property": ["r²SCAN single point with band energies, 7 runs (14 atoms, 160 k-points): from 16 s (bands at 42 k-points) to 2.2 min (bands at 457 k-points) on 16 vCPUs (Intel Xeon), summing to 8.1 min.", "BoltzTraP2, band interpolation and Boltzmann transport, 4 runs (14 atoms, 8 bands): from 2 s (42 irreducible k-points) to 4 s (457 irreducible k-points) on 4 vCPUs (Intel Xeon), summing to 13 s.", "Together these used 2.2 vCPU-hours."]}}